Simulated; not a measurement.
{"property": "binding of a point defect to a dislocation", "host": "W", "host_structure": "bcc", "dislocation": "⟨100⟩ edge dislocation", "burgers_vector": "⟨100⟩, 3.15 Å long", "line": "⟨011⟩", "glide_plane": "{011}", "defect": "Ta in place of W", "series": ["Substitutes for W, and its vacancy, at the ⟨100⟩ edge dislocation in W, by defect", "Ta in place of W at the dislocations of W, by dislocation", "Substitutional Ta at the ⟨100⟩ edge dislocation in bcc elements, by host"], "definition": "The defect's energy in the perfect crystal less that at its best place found at the core, each over the same cell without it, so that a positive value means attraction. The defect is defined by the atoms added and removed, and may take any shape.", "cell": "A periodic cell of 588 atoms, 8.9 Å long along the line, has two straight dislocations of opposite sign. Each lies 20 Å from the nearest other, and the cell was strained to cancel its mean normal stresses across the line, which leaves shear stresses of up to 0.7 GPa. One dislocation takes the defect.", "method": "Plane-wave PAW DFT in our DFT code, at 0 K, with no vibrations or spin–orbit coupling. Every run has a cutoff of 330 eV (the middle of its fade, and below the program's default for many elements), with our DFT code's larger frozen core for W, and Gaussian smearing of 0.25 eV. PBEsol relaxed the structures, at its own lattice. The values in r²SCAN and RPBE are single points on those, scaled to each one's own volume. Each supercell's energy follows our DFT code's search for lower electronic states, magnetic ones included. The reference is a perfect supercell of 252 atoms with the same length along the line. Forces are under 0.02 eV/Å, with the atoms over 11 Å across the line from the defect held, on a 1×1×2 k-mesh that is shifted by a quarter step. Half-shifted meshes of 2×2×7 and 3×3×7 in the two cells, run from the same moments with no new search, change PBEsol's binding by +0.02 eV, which is added to each method's value. They also decide between places within 0.08 eV.", "search": "At the core the learned potential PET-MAD made 47 relaxations, from unlike sites and from random leaps. DFT relaxed 4 structures: the lowest of those and some sites picked for their strain or bonding. The perfect crystal was searched likewise, with 1 in DFT.", "known_errors": "This kind of calculation narrowly missed its check against measurements. r²SCAN gave 9 of 13 bindings within a factor of 1.5 (median error 18%), while H in Al, N in Fe, O in Ta and Ag in Al were 36 to 70% too weak. Differences between like cases had 13 of 16 signs right, but a median error of 53%, where 50% was allowed. That covers only the hosts Al, Fe, Ni, Cu, Ag, Ta and W. In a test with embedded-atom potentials, this cell bound a vacancy 3% more strongly in W and 0% more strongly in Fe than a cell over twice as wide. In 5 DFT repeats, a line at least half as long again changed the binding by 0.015 eV (3%) on average. In 11 random cases, a search twice as wide and from another seed changed none by over 0.03 eV (3%). On nine bindings in Al, Cu, Mo and W, eight of them in smaller cells, r²SCAN in VASP differed by 0.012 eV (2%) on average, and by at most 0.035 eV (9%). On 27 in Al, Nb and Ta it differed by 0.029 eV (4%) on average, and most for Fe, whose moments differed too: by 0.12 eV (14%) in Ta, and by 0.23 eV in Nb, where our DFT code found no binding. In 58 tests of r²SCAN, PBEsol and RPBE on small cells, these settings gave forces within 0.5% of those at 600 eV with the default cores.", "binding_energy_eV": {"PBEsol": 0.31, "r²SCAN": 0.36, "RPBE": 0.32}, "agreement": "All find attraction. They span 0.05 eV, or 15% of their mean size.", "by_place": {"about": "PBEsol's binding at each unlike place that it relaxed, on the relaxations' mesh, plus the finer meshes' change of the best place's binding. So the other rows can be 0.1 eV off.", "columns": ["x from the core's middle (Å)", "y", "the clean site's volume (% over the crystal's)", "nearest atoms", "binding (eV)"], "rows": [[-0.8, 3.1, 18.6, "13 W at 2.82–3.52 Å", 0.31], [1.3, 1.1, 24.5, "8 W at 2.60–3.17 Å", 0.32], [16.0, -0.6, -0.1, "14 W at 2.73–3.17 Å", -0.02, "between the dislocations"], [0.7, -1.3, -5.7, "11 W at 2.59–3.15 Å", -0.58]]}, "structures_in_PBEsol": {"about": "Of the main states. Atoms are given in Å from the guest, with z along the line, and at the core y normal to {011}. The crystal's nearest neighbours are 2.73 Å apart. A Löwdin charge depends on its basis, and suits only a comparison of the two places.", "clean_core": {"atoms_unlike_the_crystal's_by_common_neighbour_analysis_in_4.46_ang_of_line": {"other": 10}}, "at_the_core": {"ang_from_the_core's_middle": 3.2, "side": "away from the extra half-plane (stretched)", "clean_site's_Voronoi_volume_percent_over_the_crystal's": 18.6, "nearest_atoms": "13 W at 2.82–3.52 Å", "ang_off_its_site": 0.12, "host_atoms_that_moved_over_0.3_bonds": 0, "Lowdin_charge_e": 0.13, "moment_added_to_the_cell_muB": 0.0, "atoms": ["Ta 0.00 0.00 0.00", "W 1.64 2.29 0.00", "W 1.76 0.05 2.25", "W 1.76 0.05 -2.25", "W -1.78 2.38 0.00", "W -2.38 -1.81 0.00", "W -0.70 -1.83 2.27", "W -0.70 -1.83 -2.27", "W 2.26 -2.04 0.00", "W -2.09 0.33 2.24", "W -2.09 0.33 -2.25", "W -0.07 2.26 2.23", "W -0.07 2.26 -2.23", "W 3.52 0.21 0.00", "W -3.75 0.45 0.00"]}, "in_the_perfect_crystal": {"nearest_atoms": "14 W at 2.75–3.16 Å", "ang_off_its_site": 0.0, "host_atoms_that_moved_over_0.3_bonds": 0, "Lowdin_charge_e": 0.07, "moment_added_to_the_cell_muB": 0.0, "atoms": ["Ta 0.00 0.00 0.00", "W 1.59 0.00 2.24", "W 1.59 2.24 0.00", "W 1.59 0.00 -2.24", "W -1.59 0.00 -2.24", "W -1.59 0.00 2.24", "W -1.59 -2.24 0.00", "W -1.59 2.24 0.00", "W 1.59 -2.24 0.00", "W 0.00 2.23 2.23", "W 0.00 2.23 -2.23", "W 0.00 -2.23 2.23", "W 0.00 -2.23 -2.23", "W 3.16 0.00 0.00", "W -3.16 0.00 0.00"]}}, "run_times": ["PBEsol relaxation of the host alone in the dipole's cell, with a search for lower electronic states, in our DFT code (588 atoms): 131 s on one H200.", "a search of a defect's sites and shapes, with the learned potential PET-MAD, 2 runs (252 to 588 atoms): 74 to 138 s each on 16 vCPUs (AMD EPYC, Intel Xeon).", "PBEsol relaxation of the defect in the dipole's cell, with a search for lower electronic states, in our DFT code, 4 runs (588 atoms): 113 to 131 s each on one H100.", "PBEsol single point of the host alone in the dipole's cell, on a finer mesh, in our DFT code (588 atoms): 66 s on one H200.", "PBEsol single point of the defect in the dipole's cell, on a finer mesh, in our DFT code, 2 runs (588 atoms): 66 to 70 s each on one H100.", "r²SCAN single point of the defect in the dipole's cell, with a search for lower electronic states, in our DFT code (588 atoms): 182 s on one H100.", "r²SCAN single point of the host alone in the dipole's cell, with a search for lower electronic states, in our DFT code (588 atoms): 182 s on one H200.", "RPBE single point of the defect in the dipole's cell, with a search for lower electronic states, in our DFT code (588 atoms): 100 s on one H100.", "RPBE single point of the host alone in the dipole's cell, with a search for lower electronic states, in our DFT code (588 atoms): 100 s on one H200.", "PBEsol relaxation of the host alone in the perfect supercell, with a search for lower electronic states, in our DFT code (252 atoms): 553 s on 16 vCPUs (AMD EPYC).", "PBEsol relaxation of the defect in the perfect supercell, with a search for lower electronic states, in our DFT code (252 atoms): 27 s on one H100.", "PBEsol single point of the host alone in the perfect supercell, on a finer mesh, in our DFT code (252 atoms): 38 s on one H200.", "PBEsol single point of the defect in the perfect supercell, on a finer mesh, in our DFT code (252 atoms): 29 s on one H100.", "r²SCAN single point of the defect in the perfect supercell, with a search for lower electronic states, in our DFT code (252 atoms): 36 s on one H100.", "r²SCAN single point of the host alone in the perfect supercell, with a search for lower electronic states, in our DFT code (252 atoms): 1,137 s on 16 vCPUs (AMD EPYC).", "RPBE single point of the defect in the perfect supercell, with a search for lower electronic states, in our DFT code (252 atoms): 25 s on one H100.", "RPBE single point of the host alone in the perfect supercell, with a search for lower electronic states, in our DFT code (252 atoms): 642 s on 16 vCPUs (AMD EPYC)."]}